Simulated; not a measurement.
{"subject": "Segregation of F to the Σ13 (31-40)[0001] symmetric tilt boundary of Ru (hcp)", "series": ["Guests at the Σ13 (31-40)[0001] symmetric tilt boundary of Ru (hcp), in which the guest changes", "F at the grain boundaries of Ru (hcp), in which the boundary changes", "F at the Σ13 (31-40)[0001] symmetric tilt boundary of hcp metals, in which the host changes"], "method": "Plane-wave PAW r²SCAN, at a cutoff of 570 eV, with no spin–orbit coupling, zero-point energy or entropy. The periodic cell has 144 sites and one guest for every 0.83 nm² of the boundary, 8.5 Å from its images. Its size is fixed, and its second boundary, whose atoms are held, is 12.0 Å away. The learned potential PET-MAD proposed forms at the boundary from 67 starts. r²SCAN relaxed 7 of those forms, mostly the likeliest to be lowest. The perfect crystal, in a cell of 96 sites, was searched likewise. The starts had the guest both on sites and in holes, and an atom that it replaces goes to the perfect crystal. A guest beside a vacancy wasn't tried, and a large one may lie lower there. Relaxations ran to 0.015 eV/Å, looser than the program's default, on 5 k-points with a Gaussian smearing of 0.25 eV. Each energy is a single point on 30 k-points, at a smearing of 0.15 eV, with a search for lower electronic states, extrapolated to no smearing. In those the program solves a few k-points and interpolates to the rest, which isn't its default, and the search's trials take a coarser mesh. The other cells' meshes are about as dense. The other methods are such single points on r²SCAN's lowest structures, scaled to their own volume of Ru: PBEsol (510 eV, lengths × 0.9954) and RPBE (510 eV, lengths × 1.0116). Neighbours are an element's atoms up to 1.25 times as far as its nearest. A segregation energy is a form's energy less that of the guest's lowest form in the perfect crystal, so a negative one means that the boundary binds it. Whether the guest would dissolve or precipitate isn't tested.", "known_errors": "In our tests on 14 cases in metals, twice the area moved the lowest segregation energy by 0.04 eV on average (6% of the mean size, and at most 0.20 eV), and the change in the work of separation by 0.05 eV on average (5% of the mean size, and at most 0.39 eV). Harder searches on other potentials found a form over 0.05 eV lower, in the bulk or at the boundary, in none of 40 random cases, and on the faces in 1 of 40.", "lab_check": "This sort missed its lab check, of segregation energies in metals. Differences between guests' enthalpies in one metal were off by 0.43 eV, or 139% of their measured size. The median of three of our higher-energy boundaries stood for a polycrystal. Ours is the lowest site's energy at 0 K, while a measurement is made hot, and averages over many sites.", "clean_boundary": {"method": "r²SCAN", "crystal": "hcp", "sigma": 13, "disorientation_deg": 27.8, "work_of_separation_J_m2": 5.06, "roomiest_hole_radius_A": 1.99, "roomiest_hole_radius_in_the_bulk_A": 1.89, "repeat_in_coincidence_cells": 1, "found_by": "A search of 13,219 trials on interatomic potentials, ranked by the learned PET-MAD, varied the grains' slide, the boundary's number of atoms and its repeat, at the crystal's composition. r²SCAN relaxed the lowest candidates, and this is the lowest of those that ended soundly, or the simplest that ties with it."}, "in_the_perfect_crystal": [{"form": "in place of Ru", "r²SCAN": {"site_without_the_guest": {"neighbours": "12 Ru at a mean 2.67 Å", "Voronoi_volume_A3": 13.5}, "guest_off_that_site_A": 0.73, "guest_to_neighbours_A": {"Ru": [2.14, 2.15, 2.15]}, "guest_Voronoi_volume_A3": 13.5, "largest_move_of_the_host_A": 0.06, "guest_Bader_charge_e": -0.68, "guest_Hirshfeld_moment_muB": 0.0}, "PBEsol": {"guest_Hirshfeld_moment_muB": 0.0}, "RPBE": {"guest_Hirshfeld_moment_muB": 0.0}}, {"form": "interstitial", "r²SCAN": {"nearest_site_of_the_clean_cell_A": 1.68, "guest_to_neighbours_A": {"Ru": [1.99, 1.99, 1.99, 2.32, 2.32, 2.32]}, "guest_Voronoi_volume_A3": 9.9, "largest_move_of_the_host_A": 0.3, "guest_Bader_charge_e": -0.73, "guest_Hirshfeld_moment_muB": 0.0, "above_the_lowest_eV": 1.62}}], "at_the_boundary": [{"form": "in place of Ru, 0.6 Å from the plane", "such_places_per_nm2": 4.81, "r²SCAN": {"site_without_the_guest": {"neighbours": "11 Ru at a mean 2.75 Å", "Voronoi_volume_A3": 14.9}, "guest_off_that_site_A": 1.07, "guest_to_neighbours_A": {"Ru": [2.14, 2.18, 2.26, 2.41]}, "guest_Voronoi_volume_A3": 15.2, "largest_move_of_the_host_A": 0.17, "guest_Bader_charge_e": -0.7, "guest_Hirshfeld_moment_muB": 0.0, "segregation_energy_eV": -1.95}, "PBEsol": {"guest_Hirshfeld_moment_muB": 0.0}, "RPBE": {"guest_Hirshfeld_moment_muB": 0.0}}, {"form": "in place of Ru, 0.6 Å from the plane", "such_places_per_nm2": 4.81, "r²SCAN": {"site_without_the_guest": {"neighbours": "9 Ru at a mean 2.60 Å", "Voronoi_volume_A3": 13.9}, "guest_off_that_site_A": 0.42, "guest_to_neighbours_A": {"Ru": [2.08, 2.19, 2.48]}, "guest_Voronoi_volume_A3": 13.8, "largest_move_of_the_host_A": 0.18, "guest_Bader_charge_e": -0.71, "guest_Hirshfeld_moment_muB": 0.0, "segregation_energy_eV": -1.86}}, {"form": "interstitial, 1.7 Å from the plane", "such_places_per_nm2": 9.63, "r²SCAN": {"nearest_site_of_the_clean_cell_A": 0.92, "guest_to_neighbours_A": {"Ru": [2.04, 2.14, 2.25, 2.27]}, "guest_Voronoi_volume_A3": 12.3, "largest_move_of_the_host_A": 1.15, "guest_Bader_charge_e": -0.73, "guest_Hirshfeld_moment_muB": 0.0, "segregation_energy_eV": -1.72}}, {"form": "interstitial, 1.7 Å from the plane", "such_places_per_nm2": 9.63, "r²SCAN": {"nearest_site_of_the_clean_cell_A": 0.99, "guest_to_neighbours_A": {"Ru": [2.0, 2.08, 2.19, 2.41]}, "guest_Voronoi_volume_A3": 12.3, "largest_move_of_the_host_A": 1.12, "guest_Bader_charge_e": -0.71, "guest_Hirshfeld_moment_muB": 0.0, "segregation_energy_eV": -1.71}}, {"form": "in place of Ru, 1.7 Å from the plane (the tightest site)", "such_places_per_nm2": 4.81, "r²SCAN": {"site_without_the_guest": {"neighbours": "11 Ru at a mean 2.64 Å", "Voronoi_volume_A3": 13.3}, "guest_off_that_site_A": 0.72, "guest_to_neighbours_A": {"Ru": [2.14, 2.27, 2.36, 2.45, 2.66]}, "guest_Voronoi_volume_A3": 13.7, "largest_move_of_the_host_A": 0.7, "guest_Bader_charge_e": -0.72, "guest_Hirshfeld_moment_muB": 0.0, "segregation_energy_eV": -1.55}}, {"form": "interstitial, 0.5 Å from the plane", "such_places_per_nm2": 9.63, "r²SCAN": {"nearest_site_of_the_clean_cell_A": 1.7, "guest_to_neighbours_A": {"Ru": [2.04, 2.1, 2.11, 2.28, 2.5]}, "guest_Voronoi_volume_A3": 11.3, "largest_move_of_the_host_A": 0.34, "guest_Bader_charge_e": -0.71, "guest_Hirshfeld_moment_muB": 0.0, "segregation_energy_eV": -1.52}}, {"form": "in place of Ru, 0.8 Å from the plane (the roomiest site)", "such_places_per_nm2": 4.81, "r²SCAN": {"site_without_the_guest": {"neighbours": "13 Ru at a mean 2.85 Å", "Voronoi_volume_A3": 15.9}, "guest_off_that_site_A": 0.73, "guest_to_neighbours_A": {"Ru": [2.12, 2.29]}, "guest_Voronoi_volume_A3": 15.9, "largest_move_of_the_host_A": 0.12, "guest_Bader_charge_e": -0.7, "guest_Hirshfeld_moment_muB": 0.0, "segregation_energy_eV": -1.42}}], "lowest_form": {"segregation_energy_eV": {"r²SCAN": -1.95, "PBEsol": -1.9, "RPBE": -1.8}, "agreement": "The methods agree on the sign. In r²SCAN, PBEsol and RPBE the boundary binds the guest. They span 0.15 eV, or 8% of the largest."}, "cohesion": {"method": "The cell is parted at the weakest cut that was found for the clean boundary (others may be as weak) by 13 Å of vacuum, with a dipole correction, and relaxed. The change in the work of separation is the guest's energy on the faces less that in its lowest form at the boundary (Rice and Wang's measure), so a positive one strengthens it and a negative one embrittles it. This is ideal brittle parting, with no plasticity, and it matters only as far as the guest gathers there. r²SCAN relaxed 3 of the potential's forms on the faces.", "lab_check": "This sort passed its lab check, of the sign of a guest's effect on cohesion in metals. Most of those measurements are loose, and the size of the change is unchecked.", "doubts": ["Some of these results are doubtful; see the notes after them."], "with_the_guest_in_its_lowest_form_on_or_just_under_either_face": {"form": "1.2 Å beyond the outermost plane of a face, with one Ru site left empty 3.2 Å away", "r²SCAN": {"site_without_the_guest": {"neighbours": "5 Ru at a mean 2.56 Å"}, "guest_off_that_site_A": 3.23, "guest_to_neighbours_A": {"Ru": [2.1, 2.11]}, "largest_move_of_the_host_A": 0.12, "guest_Bader_charge_e": -0.68, "guest_Hirshfeld_moment_muB": 0.06, "change_in_work_function_eV": 0.42, "segregation_energy_eV": -5.71}, "PBEsol": {"guest_Hirshfeld_moment_muB": 0.0}, "RPBE": {"guest_Hirshfeld_moment_muB": 0.03}, "change_in_work_of_separation_eV_per_guest": {"r²SCAN": -3.76, "PBEsol": -4.01, "RPBE": -3.76}, "at_this_coverage": {"r²SCAN": {"J_m2": -0.72, "percent_of_the_clean_work": -14.3}}, "agreement": "The methods agree on the sign. In r²SCAN, PBEsol and RPBE it lowers the work of separation of the boundary. They span 0.25 eV, or 6% of the largest."}, "with_the_guest_left_where_that_cut_finds_it": "the same form", "notes_on_the_results": {"doubts": ["In r²SCAN and RPBE, on the faces, the cell without the guest is magnetic, which may be an artefact."]}}, "structure": {"about": "The lowest form at the boundary, relaxed in r²SCAN, in Å, from the guest outwards. The boundary is normal to z.", "cell": [[8.525, 0.0, 0.0], [4.262, 9.75, 0.0], [0.0, 0.0, 23.99]], "atoms": "F 0.00 0.00 0.00; Ru 1.02 -1.88 -0.02; Ru -1.32 -0.20 1.72; Ru -1.23 0.12 -1.89; Ru -1.29 2.03 -0.06; Ru 0.91 -1.37 -2.50; Ru 0.90 -1.69 2.41; Ru -1.21 -2.52 -1.38; Ru 0.90 0.90 2.90; Ru 0.89 2.95 1.14; Ru -1.22 -2.84 1.25; Ru 0.91 1.24 -3.01; Ru -3.35 0.51 -0.20; Ru 3.05 -0.24 1.57; Ru 0.91 3.12 -1.22; Ru 3.02 0.09 -1.80; Ru 3.03 1.96 -0.05; Ru -1.23 2.41 2.57; Ru -3.34 -1.94 0.03; Ru -1.22 2.75 -2.64; Ru 3.07 -2.52 -1.39; Ru -3.36 -1.35 -2.45; Ru 0.91 -4.01 -1.61; Ru -1.22 -1.76 -3.94; Ru -3.37 -1.71 2.43; Ru -3.37 0.90 2.85; Ru -1.23 -2.09 3.83; Ru -1.24 0.52 4.37; Ru 0.91 -4.28 1.39; Ru 3.02 2.40 2.56; Ru -3.36 1.23 -2.97; Ru -1.23 0.85 -4.48; Ru -1.21 4.64 -0.40; Ru 3.03 2.74 -2.63; Ru 0.90 -0.95 4.92; Ru 0.91 -0.63 -5.03; Ru 0.90 3.57 3.64; Ru 3.05 -1.76 -3.95; Ru 3.03 -2.09 3.84; Ru 3.03 0.51 4.36; Ru 0.91 -3.26 -4.28; Ru 0.91 3.89 -3.73; Ru 3.04 0.84 -4.48; Ru -3.35 -4.04 -1.62; Ru -1.22 -4.40 -3.15; Ru 3.06 4.63 -0.38; Ru 0.90 -3.59 4.17; Ru -3.34 -4.36 1.46; Ru -1.22 -4.74 3.06; Ru 0.90 1.65 5.46; Ru 0.91 1.98 -5.57; Ru -3.37 -0.96 4.93; Ru 5.14 2.97 1.17; Ru -3.36 -0.63 -5.03; Ru -1.24 3.15 5.13; Ru 5.16 3.14 -1.23; Ru -5.47 -2.86 1.26; Ru -3.35 -3.27 -4.26; Ru -1.23 3.48 -5.22; Ru -3.36 -3.59 4.18; Ru -3.37 1.65 5.47; Ru -1.23 -1.36 6.42; Ru -1.22 -1.02 -6.54; Ru 3.03 3.15 5.13; Ru -3.36 1.98 -5.57; Ru -1.23 -3.66 -5.78; Ru 3.04 3.49 -5.22; Ru -1.23 -3.99 5.67; Ru -1.23 1.25 6.98; Ru 3.03 -1.36 6.42; Ru 5.16 3.56 3.64; Ru 3.04 -1.02 -6.54; Ru -1.22 1.58 -7.08; Ru 0.90 -2.53 -6.87; Ru 0.90 -2.87 6.77; Ru 5.17 3.89 -3.72; Ru 0.90 -0.24 7.52; Ru 0.90 4.27 6.22; Ru -5.48 -4.40 -3.16; Ru 3.03 1.25 6.98; Ru 0.90 0.11 -7.66; Ru 3.04 1.58 -7.07; Ru -5.50 -4.73 3.07; Ru 0.91 4.61 -6.32; Ru -3.36 -2.52 -6.87; Ru -3.36 -2.87 6.78; Ru -3.36 -0.24 7.52; Ru -3.36 0.11 -7.65; Ru 0.90 2.37 8.07; Ru 0.91 2.71 -8.16; Ru -1.23 3.87 7.74; Ru -5.48 -3.66 -5.78; Ru -5.49 -3.99 5.67; Ru -1.23 -2.94 -8.36; Ru -1.23 4.22 -7.82; Ru -1.23 -3.28 8.27; Ru -1.23 -0.64 9.02; Ru 5.16 4.28 6.23; Ru 3.03 3.87 7.74; Ru -1.23 -0.25 -9.18; Ru 5.17 4.61 -6.33; Ru 3.04 4.22 -7.82; Ru 3.03 -0.64 9.02; Ru 0.90 -1.77 -9.44; Ru 0.90 -2.15 9.36; Ru 3.04 -0.25 -9.18; Ru -1.23 1.95 9.56; Ru 5.16 2.37 8.07; Ru -1.23 2.34 -9.57; Ru 0.90 -4.38 -8.92; Ru 5.17 2.71 -8.16; Ru 0.90 -4.75 8.85; Ru 0.90 0.51 10.12; Ru -3.36 -1.77 -9.44; Ru -3.36 -2.15 9.36; Ru 3.03 1.95 9.56; Ru 3.03 2.34 -9.57; Ru -5.49 -2.94 -8.36; Ru -5.49 -3.28 8.27; Ru -3.36 -4.38 -8.91; Ru 0.90 0.87 -10.41; Ru -3.36 -4.75 8.85; Ru -3.36 0.51 10.12; Ru -3.36 0.87 -10.41; Ru 0.90 3.11 10.63; Ru -1.23 -2.54 10.77; Ru -1.23 -2.31 -10.83; Ru 0.90 3.51 -10.73; Ru -1.23 4.62 10.38; Ru 3.03 -2.54 10.77; Ru 3.03 -2.31 -10.83; Ru -1.23 -4.76 -10.53; Ru 3.03 4.62 10.38; Ru -1.23 0.12 11.72; Ru 0.90 -1.36 11.93; Ru 3.03 0.12 11.72; Ru 5.16 3.11 10.63; Ru -1.23 2.56 -11.96; Ru 0.90 -4.01 11.61; Ru 5.16 3.51 -10.73; Ru -3.36 -1.36 11.93; Ru 3.03 2.56 -11.96; Ru -3.36 -4.01 11.61; Ru -5.49 -4.76 -10.53"}, "run_times": ["relaxations with the learned potential PET-MAD, which propose the guest's sites, 4 runs (96 to 144 atoms): 73 to 390 s each on 16 vCPUs (AMD EPYC).", "r²SCAN relaxation, 6 runs (96 to 97 atoms): 98 to 581 s each on 8 vCPUs (AMD EPYC).", "r²SCAN single point, with a search for lower electronic states, in the DFT code, 3 runs (96 to 97 atoms): 32 to 35 s each on one H200.", "PBEsol stresses of the perfect crystal, for its lattice, in the DFT code (2 atoms): 13 s on 16 vCPUs (AMD EPYC).", "PBEsol single point, with a search for lower electronic states, in the DFT code, 2 runs (96 atoms): 569 to 677 s each on 8 vCPUs (AMD EPYC).", "RPBE stresses of the perfect crystal, for its lattice, in the DFT code (2 atoms): 13 s on 16 vCPUs (AMD EPYC).", "RPBE single point, with a search for lower electronic states, in the DFT code, 2 runs (96 atoms): 547 to 587 s each on 8 vCPUs (AMD EPYC).", "r²SCAN relaxation, 11 runs (144 to 145 atoms): 349 to 1,754 s each on 16 vCPUs (AMD EPYC, Intel Xeon).", "r²SCAN single point, with a search for lower electronic states, in the DFT code (144 atoms): 1,663 s on 16 vCPUs (AMD EPYC).", "r²SCAN relaxation, 6 runs (144 to 145 atoms): 14 to 74 s each on one H100.", "r²SCAN single point, with a search for lower electronic states, in the DFT code, 10 runs (144 to 145 atoms): 65 to 251 s each on one H100.", "PBEsol single point, with a search for lower electronic states, in the DFT code, 4 runs (144 atoms): 33 to 55 s each on one H100.", "RPBE single point, with a search for lower electronic states, in the DFT code, 4 runs (144 atoms): 35 to 115 s each on one H100."]}